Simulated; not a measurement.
{"series": "Core-level shifts of Zr in bixbyite In₂O₃", "what_changes": "its site, its partner and the charge", "about": "These values are gathered from the members' own records, and the series may have further members that aren't given here. A pair of members is compared in the methods that have both. The methods disagree on it if two put it in opposite orders, each by more than any stated margin, and it's otherwise too close to tell if one is within that margin. Signs are counted likewise. A percentage is null where the mean size is within the margin. Agreement between methods doesn't show that they're right.", "quantities": [{"quantity": "its Zr 3d shift, against the line of Zr_In(+1) in the same crystal, in eV", "methods_and_checks": ["Each is a ΔSCF shift in VASP, with a whole core hole, on r²SCAN's structure in a cell of 160 sites, and is positive for a higher binding energy. A small v is a vacancy. This method missed its lab check: r²SCAN's shifts of hosts' atoms were a mean 56% off those measured for the same bonds at surfaces, at interfaces and in films, mostly too large at charged defects and too small at neutral ones, and its shifts of guests were 89% off. That of Si–H in silicon had the wrong sign, and no metal's line was checked."], "members": [{"member": "Al_In–Zr_In(+1)", "note": "The Zr has 6 O at 2.07 to 2.21 Å. The site of In that holds Al is of kind 1 of 2, which has 6 O at 2.18 Å in the perfect crystal. The site of In that holds Zr is of kind 2 of 2, which has 6 O at 2.13 to 2.23 Å in the perfect crystal.", "r²SCAN": -0.02, "HSE06": -0.02, "PBEsol": -0.01}, {"member": "Ga_In–Zr_In(+1)", "note": "The Zr has 6 O at 2.07 to 2.20 Å. The site of In that holds Ga is of kind 1 of 2, which has 6 O at 2.18 Å in the perfect crystal. The site of In that holds Zr is of kind 2 of 2, which has 6 O at 2.13 to 2.23 Å in the perfect crystal.", "r²SCAN": -0.02, "HSE06": -0.02, "PBEsol": -0.02}, {"member": "Mg_In–Zr_In(0)", "note": "The Zr has 6 O at 2.05 to 2.20 Å. The site of In that holds Mg is of kind 1 of 2, which has 6 O at 2.18 Å in the perfect crystal. The site of In that holds Zr is of kind 2 of 2, which has 6 O at 2.13 to 2.23 Å in the perfect crystal.", "r²SCAN": -0.43, "HSE06": -0.44, "PBEsol": -0.41}, {"member": "N_O–Zr_In(0)", "note": "The Zr has 1 N at 2.07 Å and 5 O at 2.09 to 2.24 Å. The site of In that holds Zr is of kind 2 of 2, which has 6 O at 2.13 to 2.23 Å in the perfect crystal.", "r²SCAN": -0.92, "HSE06": -0.96, "PBEsol": -0.84}, {"member": "Zn_In–Zr_In(0)", "note": "The Zr has 6 O at 2.04 to 2.21 Å. The site of In that holds Zn is of kind 1 of 2, which has 6 O at 2.18 Å in the perfect crystal. The site of In that holds Zr is of kind 2 of 2, which has 6 O at 2.13 to 2.23 Å in the perfect crystal.", "r²SCAN": -0.47, "HSE06": -0.48, "PBEsol": -0.45}, {"member": "Zr_In–F_i(0)", "note": "The Zr has 6 O at 2.07 to 2.21 Å and 1 F at 2.12 Å. The site of In that holds Zr is of kind 2 of 2, which has 6 O at 2.13 to 2.23 Å in the perfect crystal.", "r²SCAN": -0.31, "HSE06": -0.33, "PBEsol": -0.3}, {"member": "Zr_In–O_i(+1)", "note": "The Zr has 7 O at 2.09 to 2.21 Å. The site of In that holds Zr is of kind 2 of 2, which has 6 O at 2.13 to 2.23 Å in the perfect crystal.", "r²SCAN": -0.14, "HSE06": -0.15, "PBEsol": -0.15}, {"member": "Zr_In–O_i(-1)", "note": "The Zr has 7 O at 2.02 to 2.37 Å. The site of In that holds Zr is of kind 2 of 2, which has 6 O at 2.13 to 2.23 Å in the perfect crystal.", "r²SCAN": -1.1, "HSE06": -1.14, "PBEsol": -1.03}, {"member": "Zr_In–v_In(-2)", "note": "The Zr has 6 O at 1.98 to 2.26 Å. The empty site of In is of kind 1 of 2, which has 6 O at 2.18 Å in the perfect crystal. The site of In that holds Zr is of kind 2 of 2, which has 6 O at 2.13 to 2.23 Å in the perfect crystal.", "r²SCAN": -1.34, "HSE06": -1.37, "PBEsol": -1.28}], "agreement": {"margin": 0.1, "all methods": {"on_each_member's_sign": {"agree": 7, "disagree": 0, "too_close_to_tell": 2}, "on_each_pair's_order": {"agree": 34, "disagree": 0, "too_close_to_tell": 2}}, "HSE06 against r²SCAN": {"on_each_member's_sign": {"agree": 7, "disagree": 0, "too_close_to_tell": 2}, "on_each_pair's_order": {"agree": 34, "disagree": 0, "too_close_to_tell": 2}, "mean_difference": -0.0178, "mean_absolute_difference_as_percent_of_the_mean_size": 3.4, "mean_absolute_difference_in_changes_between_members_as_percent_of_their_mean_size": 3.2}, "PBEsol against r²SCAN": {"on_each_member's_sign": {"agree": 7, "disagree": 0, "too_close_to_tell": 2}, "on_each_pair's_order": {"agree": 34, "disagree": 0, "too_close_to_tell": 2}, "mean_difference": 0.0289, "mean_absolute_difference_as_percent_of_the_mean_size": 5.9, "mean_absolute_difference_in_changes_between_members_as_percent_of_their_mean_size": 6.6}}}]}